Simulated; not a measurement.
{"formula": "YMg5Ni", "space_group": "Cmcm", "property": "Bader charges", "method": {"name": "r²SCAN, with Bader's analysis of the density", "program": "our DFT code", "known_error": "In our tests on over 100 crystals, our DFT code's and VASP's mean charges of an element differed by 0.01 e in the median, and by about 0.3 e at most, in perchlorates, where our DFT code's match a calculation with all the electrons."}, "notes": ["Sites are numbered by element in the order of the structure's list, and are given only where an element's atoms differ by 0.05 e or more.", "A Bader charge is not an oxidation state: in a salt it's usually smaller, and in an alloy it also counts how the atoms share the space.", "Our own script averages the atoms' charges, and gives any maximum of the density on a bond between two like atoms of a non-metal or metalloid to those atoms.", "Electrons between the atoms, as in an electride, count as an atom's unless the density has a maximum there."], "structure": {"cell": {"a": 4.277, "b": 9.955, "c": 14.022}, "sites": [["Y", "4c", 0, 0.1073, 0.25], ["Mg", "4a", 0, 0, 0], ["Mg", "8f", 0, 0.2971, 0.5769], ["Mg", "8f", 0, 0.3981, 0.1431], ["Ni", "4c", 0, 0.8144, 0.25]], "relaxed_in": "r²SCAN", "starting_structure": "a guess, made by putting other elements into another crystal's structure, and relaxing or resizing it with learned potentials"}, "values": {"mean_charges_e": {"Y": 1.39, "Mg": 0.49, "Ni": -3.82}, "charges_of_unlike_sites_e": {"Mg1": -0.18, "Mg2": 0.32, "Mg3": 0.98}, "mean_basin_volumes_Å3": {"Y": 19.2, "Mg": 17.1, "Ni": 44.3}}, "ground_state": {"method": "r²SCAN", "program": "our DFT code", "energy_above_hull_meV_per_atom": 0, "magnetic_order": "none"}, "run_times": {"this_property": ["Our DFT code, r²SCAN single point with Bader charges (14 atoms, 300 k-points): 25 s on 16 vCPUs (AMD EPYC)."]}}